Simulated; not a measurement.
{"series": "Al clusters on bare C54-TiSi₂(001)", "what_changes": "the number of atoms", "about": "These values are gathered from the members' own records, and the series may have further members that aren't given here. A pair of members is compared in the methods that have both. The methods disagree on it if two put it in opposite orders, each by more than any stated margin, and it's otherwise too close to tell if one is within that margin. Signs are counted likewise. A percentage is null where the mean size is within the margin. Agreement between methods doesn't show that they're right.", "quantities": [{"quantity": "binding of the last atom, against a lone adatom, in eV", "methods_and_checks": ["Slab DFT in our DFT code, on the lowest flat and heaped clusters that a search with learned potentials and DFT found. Each semilocal method relaxed those, and any hybrid's or VASP's values are single points. A positive binding is a gain. One that breaks or much stretches a bond of the slab counts as reacted, and is used only where no other was found, or where most clusters react. A cluster is heaped if an atom sits on top of others, or stands over 1.2 Å above one and clearly further from the slab, so an upright one counts. Any other is called flat, and can be tilted, puckered or even three-dimensional. Either may be a saddle. This method missed our own marks against measurements. In r²SCAN+rVV10, dimers' binding on metals had a median error of 47% (0.09 eV; always guessing the measured median gives 34%), too strong in 6 of 14, with the right sign in 10 of 11 changes over 0.1 eV. Lone atoms' binding, nearly all on metals, had a median error of 26% (0.53 eV; always guessing the measured median gives 15%), too strong in 21 of 26, with the right sign in 48 of 62 changes over 0.1 eV. Whether the flat cluster of six is the lower gave the observed wetting in 50 of 59 pairs, and wrongly said 'wets' in 9 and 'does not wet' in 0, while guessing that metals alone are wetted gets 50. No nitride, silica or passivated face was among these. The search can miss a form's lowest cluster, and the slab, its mesh or a sheet's cell can be too small. A search of twice the effort from another seed, on 25 random pairs whose surface mostly stays intact, ended over 0.1 eV lower for 8 of 129 structures and as much higher for 1 (by at most 1.2 eV, or 11% of that one's binding against free atoms). It found 6 forms that the first hadn't, and missed 3. With a denser mesh (and a metal one layer thicker) or a wider sheet, the binding per atom of 12 clusters of four against free atoms moved by at most 0.09 eV (2%). Heaped less flat moved by at most 0.11 eV (10% of its mean size), but for one case whose new search missed the lowest heap, by 2.0 eV."], "members": [{"member": "2 atoms", "note": "Its own record lists doubts.", "r²SCAN+rVV10": 0.64, "RPBE": 0.64, "PBEsol": 0.68}, {"member": "3 atoms", "note": "Its own record lists doubts.", "r²SCAN+rVV10": 0.56, "RPBE": 0.51, "PBEsol": 0.58}, {"member": "4 atoms", "note": "Its own record lists doubts.", "r²SCAN+rVV10": 0.45, "RPBE": 0.43, "PBEsol": 0.5}, {"member": "5 atoms", "note": "Its own record lists doubts.", "r²SCAN+rVV10": 0.45, "RPBE": 0.47, "PBEsol": 0.48}, {"member": "6 atoms", "note": "Its own record lists doubts.", "r²SCAN+rVV10": 0.51, "RPBE": 0.54, "PBEsol": 0.57}], "agreement": {"margin": 0.05, "all methods": {"on_each_member's_sign": {"agree": 5, "disagree": 0}, "on_each_pair's_order": {"agree": 7, "disagree": 0, "too_close_to_tell": 3}}, "RPBE against r²SCAN+rVV10": {"on_each_member's_sign": {"agree": 5, "disagree": 0}, "on_each_pair's_order": {"agree": 7, "disagree": 0, "too_close_to_tell": 3}, "mean_difference": -0.004, "mean_absolute_difference_as_percent_of_the_mean_size": 4.6, "mean_absolute_difference_in_changes_between_members_as_percent_of_their_mean_size": 40.8}, "PBEsol against r²SCAN+rVV10": {"on_each_member's_sign": {"agree": 5, "disagree": 0}, "on_each_pair's_order": {"agree": 8, "disagree": 0, "too_close_to_tell": 2}, "mean_difference": 0.04, "mean_absolute_difference_as_percent_of_the_mean_size": 7.7, "mean_absolute_difference_in_changes_between_members_as_percent_of_their_mean_size": 20.4}}}, {"quantity": "energy per atom over the bulk metal, in eV", "methods_and_checks": ["Slab DFT in our DFT code, on the lowest flat and heaped clusters that a search with learned potentials and DFT found. Each semilocal method relaxed those, and any hybrid's or VASP's values are single points. A positive binding is a gain. One that breaks or much stretches a bond of the slab counts as reacted, and is used only where no other was found, or where most clusters react. A cluster is heaped if an atom sits on top of others, or stands over 1.2 Å above one and clearly further from the slab, so an upright one counts. Any other is called flat, and can be tilted, puckered or even three-dimensional. Either may be a saddle. This method missed our own marks against measurements. In r²SCAN+rVV10, dimers' binding on metals had a median error of 47% (0.09 eV; always guessing the measured median gives 34%), too strong in 6 of 14, with the right sign in 10 of 11 changes over 0.1 eV. Lone atoms' binding, nearly all on metals, had a median error of 26% (0.53 eV; always guessing the measured median gives 15%), too strong in 21 of 26, with the right sign in 48 of 62 changes over 0.1 eV. Whether the flat cluster of six is the lower gave the observed wetting in 50 of 59 pairs, and wrongly said 'wets' in 9 and 'does not wet' in 0, while guessing that metals alone are wetted gets 50. No nitride, silica or passivated face was among these. The search can miss a form's lowest cluster, and the slab, its mesh or a sheet's cell can be too small. A search of twice the effort from another seed, on 25 random pairs whose surface mostly stays intact, ended over 0.1 eV lower for 8 of 129 structures and as much higher for 1 (by at most 1.2 eV, or 11% of that one's binding against free atoms). It found 6 forms that the first hadn't, and missed 3. With a denser mesh (and a metal one layer thicker) or a wider sheet, the binding per atom of 12 clusters of four against free atoms moved by at most 0.09 eV (2%). Heaped less flat moved by at most 0.11 eV (10% of its mean size), but for one case whose new search missed the lowest heap, by 2.0 eV."], "members": [{"member": "2 atoms", "note": "Its own record lists doubts.", "r²SCAN+rVV10": 0.05, "RPBE": 0.09, "PBEsol": 0.08}, {"member": "3 atoms", "note": "Its own record lists doubts.", "r²SCAN+rVV10": -0.03, "RPBE": 0.03, "PBEsol": 0.0}, {"member": "4 atoms", "note": "Its own record lists doubts.", "r²SCAN+rVV10": -0.04, "RPBE": 0.02, "PBEsol": -0.02}, {"member": "5 atoms", "note": "Its own record lists doubts.", "r²SCAN+rVV10": -0.05, "RPBE": 0.0, "PBEsol": -0.03}, {"member": "6 atoms", "note": "Its own record lists doubts.", "r²SCAN+rVV10": -0.06, "RPBE": -0.02, "PBEsol": -0.05}], "agreement": {"margin": 0.04, "all methods": {"on_each_member's_sign": {"agree": 1, "disagree": 0, "too_close_to_tell": 4}, "on_each_pair's_order": {"agree": 4, "disagree": 0, "too_close_to_tell": 6}}, "RPBE against r²SCAN+rVV10": {"on_each_member's_sign": {"agree": 1, "disagree": 0, "too_close_to_tell": 4}, "on_each_pair's_order": {"agree": 4, "disagree": 0, "too_close_to_tell": 6}, "mean_difference": 0.05, "mean_absolute_difference_as_percent_of_the_mean_size": 108.7, "mean_absolute_difference_in_changes_between_members_as_percent_of_their_mean_size": 25.0}, "PBEsol against r²SCAN+rVV10": {"on_each_member's_sign": {"agree": 2, "disagree": 0, "too_close_to_tell": 3}, "on_each_pair's_order": {"agree": 4, "disagree": 0, "too_close_to_tell": 6}, "mean_difference": 0.022, "mean_absolute_difference_as_percent_of_the_mean_size": 47.8, "mean_absolute_difference_in_changes_between_members_as_percent_of_their_mean_size": 20.8}}}, {"quantity": "heaped less flat, for the whole cluster (positive if flat is lower), in eV", "methods_and_checks": ["Slab DFT in our DFT code, on the lowest flat and heaped clusters that a search with learned potentials and DFT found. Each semilocal method relaxed those, and any hybrid's or VASP's values are single points. A positive binding is a gain. One that breaks or much stretches a bond of the slab counts as reacted, and is used only where no other was found, or where most clusters react. A cluster is heaped if an atom sits on top of others, or stands over 1.2 Å above one and clearly further from the slab, so an upright one counts. Any other is called flat, and can be tilted, puckered or even three-dimensional. Either may be a saddle. This method missed our own marks against measurements. In r²SCAN+rVV10, dimers' binding on metals had a median error of 47% (0.09 eV; always guessing the measured median gives 34%), too strong in 6 of 14, with the right sign in 10 of 11 changes over 0.1 eV. Lone atoms' binding, nearly all on metals, had a median error of 26% (0.53 eV; always guessing the measured median gives 15%), too strong in 21 of 26, with the right sign in 48 of 62 changes over 0.1 eV. Whether the flat cluster of six is the lower gave the observed wetting in 50 of 59 pairs, and wrongly said 'wets' in 9 and 'does not wet' in 0, while guessing that metals alone are wetted gets 50. No nitride, silica or passivated face was among these. The search can miss a form's lowest cluster, and the slab, its mesh or a sheet's cell can be too small. A search of twice the effort from another seed, on 25 random pairs whose surface mostly stays intact, ended over 0.1 eV lower for 8 of 129 structures and as much higher for 1 (by at most 1.2 eV, or 11% of that one's binding against free atoms). It found 6 forms that the first hadn't, and missed 3. With a denser mesh (and a metal one layer thicker) or a wider sheet, the binding per atom of 12 clusters of four against free atoms moved by at most 0.09 eV (2%). Heaped less flat moved by at most 0.11 eV (10% of its mean size), but for one case whose new search missed the lowest heap, by 2.0 eV."], "members": [{"member": "4 atoms", "note": "Its own record lists doubts.", "r²SCAN+rVV10": 1.35, "RPBE": 0.99, "PBEsol": 1.3}, {"member": "5 atoms", "note": "Its own record lists doubts.", "r²SCAN+rVV10": 1.37, "RPBE": 1.05, "PBEsol": 1.33}, {"member": "6 atoms", "note": "Its own record lists doubts.", "r²SCAN+rVV10": 0.27, "RPBE": 0.16, "PBEsol": 0.24}], "agreement": {"margin": 0.05, "all methods": {"on_each_member's_sign": {"agree": 3, "disagree": 0}, "on_each_pair's_order": {"agree": 2, "disagree": 0, "too_close_to_tell": 1}}, "RPBE against r²SCAN+rVV10": {"on_each_member's_sign": {"agree": 3, "disagree": 0}, "on_each_pair's_order": {"agree": 2, "disagree": 0, "too_close_to_tell": 1}, "mean_difference": -0.263, "mean_absolute_difference_as_percent_of_the_mean_size": 26.4, "mean_absolute_difference_in_changes_between_members_as_percent_of_their_mean_size": 22.7}, "PBEsol against r²SCAN+rVV10": {"on_each_member's_sign": {"agree": 3, "disagree": 0}, "on_each_pair's_order": {"agree": 2, "disagree": 0, "too_close_to_tell": 1}, "mean_difference": -0.04, "mean_absolute_difference_as_percent_of_the_mean_size": 4.0, "mean_absolute_difference_in_changes_between_members_as_percent_of_their_mean_size": 1.8}}}]}